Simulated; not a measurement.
{"series": "Pairs of a vacancy of N with a defect on a site of N in wurtzite GaN, at the charge 0", "what_changes": "the partner", "about": "These values are gathered from the members' own records, and the series may have further members that aren't given here. A pair of members is compared in the methods that have both. The methods disagree on it if two put it in opposite orders, each by more than any stated margin, and it's otherwise too close to tell if one is within that margin. Signs are counted likewise. A percentage is null where the mean size is within the margin. Agreement between methods doesn't show that they're right.", "quantities": [{"quantity": "the relaxation volume, in Å³", "methods_and_checks": ["Plane-wave PAW DFT, from supercells' stresses, with each method on its own lattice. Against measurements, and as a share of their mean size, HSE06 missed the volumes of 12 dopants in Si, Ge, GaAs and diamond by 20% on average, the pressure shifts of 16 levels in Si, Ge, GaAs and InP by 19%, and the traceless dipoles of 6 defects in Si and diamond by 26%, with every clear sign right. Most of those levels' shifts are largely the band's own. No other host was checked, and so no oxide or nitride."], "members": [{"member": "As on a site of N", "HSE06": 14.8, "DD-r²SCAN": 14.4, "r²SCAN": 14.6}, {"member": "O on a site of N", "HSE06": -1.3, "DD-r²SCAN": -1.6, "r²SCAN": -1.5}, {"member": "P on a site of N", "HSE06": 12.1, "DD-r²SCAN": 11.7, "r²SCAN": 11.8}, {"member": "S on a site of N", "HSE06": 11.2, "DD-r²SCAN": 10.9, "r²SCAN": 11.0}], "agreement": {"margin": 0.7, "all methods": {"on_each_member's_sign": {"agree": 4, "disagree": 0}, "on_each_pair's_order": {"agree": 6, "disagree": 0}}, "DD-r²SCAN against HSE06": {"on_each_member's_sign": {"agree": 4, "disagree": 0}, "on_each_pair's_order": {"agree": 6, "disagree": 0}, "mean_difference": -0.35, "mean_absolute_difference_as_percent_of_the_mean_size": 3.6, "mean_absolute_difference_in_changes_between_members_as_percent_of_their_mean_size": 0.8}, "r²SCAN against HSE06": {"on_each_member's_sign": {"agree": 4, "disagree": 0}, "on_each_pair's_order": {"agree": 6, "disagree": 0}, "mean_difference": -0.225, "mean_absolute_difference_as_percent_of_the_mean_size": 2.3, "mean_absolute_difference_in_changes_between_members_as_percent_of_their_mean_size": 0.6}}}]}